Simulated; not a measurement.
{"series": "Wet etching by F⁻, with 3 further water molecules: SiH₂(OH) bound to a substituted Si", "what_changes": "the group that leaves", "about": "These values are gathered from the members' own records, and the series may have further members that aren't given here. A pair of members is compared in the methods that have both. The methods disagree on it if two put it in opposite orders, each by more than any stated margin, and it's otherwise too close to tell if one is within that margin. Signs are counted likewise. A percentage is null where the mean size is within the margin. Agreement between methods doesn't show that they're right.", "quantities": [{"quantity": "the free-energy barrier at 25 °C, in kJ/mol, as the largest rise from the separate reactants, their complex or an intermediate", "methods_and_checks": ["Each cluster is a free molecule, whose name gives the bond that breaks after a dash, or as atoms 1 and 2 of its SMILES, and one step's rate isn't a film's etch rate. The functionals' values are def2-TZVPD single points by PySCF 2.15.1, in SMD water unless another continuum is named, on B3LYP-D4's structures, which a learned potential proposed, and with B3LYP-D4's vibrations. Any CCSD(T) is Psi4 1.11's DLPNO, with MP2's correction to the basis limit and ωB97M-V's solvation. The separate reactants are the cluster alone, and the etchant with its waters, each at 1 mol/L but for water, which is pure. Every method's barrier is along the path whose top is the lowest found by ωB97M-V, though it may start from a minimum beside that path, and every method's highest free energy is on that same path, which needn't be the lowest by the other methods. These calculations missed their check against measurements. ωB97M-V's barriers are 13 kJ/mol (17%) off on average for molecules in water, and order 49 of 53 clearly different pairs rightly, but its differences are about as far off as the measured ones are large. Against films' etch rates it's 27 kJ/mol (30%) off for Si, Ge and their compounds, and 44 (54%) too low for metals' oxides. It orders only 24 of 35 clear pairs of films rightly, and wrongly makes nitride faster than silica in dilute HF, and Ge slower than Si in H₂O₂."], "members": [{"member": "SiH₂(OH)–SiH₃", "note": "Associative.", "ωB97M-V": 48.2, "PBE0-D3(BJ)": 52.6, "r²SCAN-D4": 47.5, "LC-ωPBE-D3(BJ)": 70.6, "CCSD(T)": 58.2, "ωB97M-V in C-PCM": 41.5}, {"member": "SiH₂(OH)–SiH₂OH", "note": "Associative.", "ωB97M-V": 62.5, "PBE0-D3(BJ)": 67.4, "r²SCAN-D4": 62.6, "LC-ωPBE-D3(BJ)": 85.5, "CCSD(T)": 73.8, "ωB97M-V in C-PCM": 52.1}, {"member": "SiH₂(OH)–Si(OH)₃", "note": "Associative. Its record lists a doubt.", "ωB97M-V": 67.2, "PBE0-D3(BJ)": 79.3, "r²SCAN-D4": 81.7, "LC-ωPBE-D3(BJ)": 99.5, "CCSD(T)": 78.0, "ωB97M-V in C-PCM": 56.4}, {"member": "SiH₂(OH)–SiF₃", "note": "Associative.", "ωB97M-V": 24.8, "PBE0-D3(BJ)": 36.2, "r²SCAN-D4": 23.8, "LC-ωPBE-D3(BJ)": 36.3, "CCSD(T)": 36.5, "ωB97M-V in C-PCM": 23.6}, {"member": "SiH₂(OH)–SiH₂CH₃", "note": "Associative.", "ωB97M-V": 81.0, "PBE0-D3(BJ)": 86.4, "r²SCAN-D4": 80.4, "LC-ωPBE-D3(BJ)": 105.2, "CCSD(T)": 89.7, "ωB97M-V in C-PCM": 73.3}, {"member": "SiH₂(OH)–SiH₂BH₃⁻", "note": "Associative. Its record lists a doubt.", "ωB97M-V": 126.2, "PBE0-D3(BJ)": 127.7, "r²SCAN-D4": 115.2, "LC-ωPBE-D3(BJ)": 147.4, "CCSD(T)": 130.6, "ωB97M-V in C-PCM": 120.8}, {"member": "SiH₂(OH)–SiH₂PH₂", "note": "Associative.", "ωB97M-V": 49.5, "PBE0-D3(BJ)": 55.9, "r²SCAN-D4": 49.6, "LC-ωPBE-D3(BJ)": 70.3, "CCSD(T)": 57.4, "ωB97M-V in C-PCM": 47.0}], "agreement": {"margin": 4.0, "all methods": {"on_each_member's_sign": {"agree": 7, "disagree": 0}, "on_each_pair's_order": {"agree": 19, "disagree": 0, "too_close_to_tell": 2}}, "PBE0-D3(BJ) against ωB97M-V": {"on_each_member's_sign": {"agree": 7, "disagree": 0}, "on_each_pair's_order": {"agree": 20, "disagree": 0, "too_close_to_tell": 1}, "mean_difference": 6.59, "mean_absolute_difference_as_percent_of_the_mean_size": 10.0, "mean_absolute_difference_in_changes_between_members_as_percent_of_their_mean_size": 12.2}, "r²SCAN-D4 against ωB97M-V": {"on_each_member's_sign": {"agree": 7, "disagree": 0}, "on_each_pair's_order": {"agree": 19, "disagree": 0, "too_close_to_tell": 2}, "mean_difference": 0.2, "mean_absolute_difference_as_percent_of_the_mean_size": 6.1, "mean_absolute_difference_in_changes_between_members_as_percent_of_their_mean_size": 20.5}, "LC-ωPBE-D3(BJ) against ωB97M-V": {"on_each_member's_sign": {"agree": 7, "disagree": 0}, "on_each_pair's_order": {"agree": 20, "disagree": 0, "too_close_to_tell": 1}, "mean_difference": 22.2, "mean_absolute_difference_as_percent_of_the_mean_size": 33.8, "mean_absolute_difference_in_changes_between_members_as_percent_of_their_mean_size": 18.3}, "CCSD(T) against ωB97M-V": {"on_each_member's_sign": {"agree": 7, "disagree": 0}, "on_each_pair's_order": {"agree": 20, "disagree": 0, "too_close_to_tell": 1}, "mean_difference": 9.26, "mean_absolute_difference_as_percent_of_the_mean_size": 14.1, "mean_absolute_difference_in_changes_between_members_as_percent_of_their_mean_size": 7.9}, "ωB97M-V in C-PCM against ωB97M-V": {"on_each_member's_sign": {"agree": 7, "disagree": 0}, "on_each_pair's_order": {"agree": 20, "disagree": 0, "too_close_to_tell": 1}, "mean_difference": -6.39, "mean_absolute_difference_as_percent_of_the_mean_size": 9.7, "mean_absolute_difference_in_changes_between_members_as_percent_of_their_mean_size": 12.1}}}, {"quantity": "the path's highest free energy above the separate reactants at 25 °C, in kJ/mol", "methods_and_checks": ["Each cluster is a free molecule, whose name gives the bond that breaks after a dash, or as atoms 1 and 2 of its SMILES, and one step's rate isn't a film's etch rate. The functionals' values are def2-TZVPD single points by PySCF 2.15.1, in SMD water unless another continuum is named, on B3LYP-D4's structures, which a learned potential proposed, and with B3LYP-D4's vibrations. Any CCSD(T) is Psi4 1.11's DLPNO, with MP2's correction to the basis limit and ωB97M-V's solvation. The separate reactants are the cluster alone, and the etchant with its waters, each at 1 mol/L but for water, which is pure. Every method's barrier is along the path whose top is the lowest found by ωB97M-V, though it may start from a minimum beside that path, and every method's highest free energy is on that same path, which needn't be the lowest by the other methods. These calculations missed their check against measurements. ωB97M-V's barriers are 13 kJ/mol (17%) off on average for molecules in water, and order 49 of 53 clearly different pairs rightly, but its differences are about as far off as the measured ones are large. Against films' etch rates it's 27 kJ/mol (30%) off for Si, Ge and their compounds, and 44 (54%) too low for metals' oxides. It orders only 24 of 35 clear pairs of films rightly, and wrongly makes nitride faster than silica in dilute HF, and Ge slower than Si in H₂O₂."], "members": [{"member": "SiH₂(OH)–SiH₃", "ωB97M-V": 48.2, "PBE0-D3(BJ)": 52.6, "r²SCAN-D4": 47.5, "LC-ωPBE-D3(BJ)": 70.6, "CCSD(T)": 58.2, "ωB97M-V in C-PCM": 41.5}, {"member": "SiH₂(OH)–SiH₂OH", "ωB97M-V": 62.5, "PBE0-D3(BJ)": 67.4, "r²SCAN-D4": 62.6, "LC-ωPBE-D3(BJ)": 85.5, "CCSD(T)": 73.8, "ωB97M-V in C-PCM": 52.1}, {"member": "SiH₂(OH)–Si(OH)₃", "ωB97M-V": 67.2, "PBE0-D3(BJ)": 78.5, "r²SCAN-D4": 75.3, "LC-ωPBE-D3(BJ)": 99.5, "CCSD(T)": 78.0, "ωB97M-V in C-PCM": 55.4}, {"member": "SiH₂(OH)–SiF₃", "ωB97M-V": 24.8, "PBE0-D3(BJ)": 36.2, "r²SCAN-D4": 23.8, "LC-ωPBE-D3(BJ)": 36.3, "CCSD(T)": 36.5, "ωB97M-V in C-PCM": 23.6}, {"member": "SiH₂(OH)–SiH₂CH₃", "ωB97M-V": 81.0, "PBE0-D3(BJ)": 86.4, "r²SCAN-D4": 80.4, "LC-ωPBE-D3(BJ)": 105.2, "CCSD(T)": 89.7, "ωB97M-V in C-PCM": 73.3}, {"member": "SiH₂(OH)–SiH₂BH₃⁻", "ωB97M-V": 126.2, "PBE0-D3(BJ)": 127.7, "r²SCAN-D4": 115.2, "LC-ωPBE-D3(BJ)": 147.4, "CCSD(T)": 130.6, "ωB97M-V in C-PCM": 120.8}, {"member": "SiH₂(OH)–SiH₂PH₂", "ωB97M-V": 49.5, "PBE0-D3(BJ)": 55.9, "r²SCAN-D4": 49.6, "LC-ωPBE-D3(BJ)": 70.3, "CCSD(T)": 57.4, "ωB97M-V in C-PCM": 47.0}], "agreement": {"margin": 4.0, "all methods": {"on_each_member's_sign": {"agree": 7, "disagree": 0}, "on_each_pair's_order": {"agree": 19, "disagree": 0, "too_close_to_tell": 2}}, "PBE0-D3(BJ) against ωB97M-V": {"on_each_member's_sign": {"agree": 7, "disagree": 0}, "on_each_pair's_order": {"agree": 20, "disagree": 0, "too_close_to_tell": 1}, "mean_difference": 6.47, "mean_absolute_difference_as_percent_of_the_mean_size": 9.9, "mean_absolute_difference_in_changes_between_members_as_percent_of_their_mean_size": 11.6}, "r²SCAN-D4 against ωB97M-V": {"on_each_member's_sign": {"agree": 7, "disagree": 0}, "on_each_pair's_order": {"agree": 20, "disagree": 0, "too_close_to_tell": 1}, "mean_difference": -0.714, "mean_absolute_difference_as_percent_of_the_mean_size": 4.7, "mean_absolute_difference_in_changes_between_members_as_percent_of_their_mean_size": 15.6}, "LC-ωPBE-D3(BJ) against ωB97M-V": {"on_each_member's_sign": {"agree": 7, "disagree": 0}, "on_each_pair's_order": {"agree": 20, "disagree": 0, "too_close_to_tell": 1}, "mean_difference": 22.2, "mean_absolute_difference_as_percent_of_the_mean_size": 33.8, "mean_absolute_difference_in_changes_between_members_as_percent_of_their_mean_size": 18.3}, "CCSD(T) against ωB97M-V": {"on_each_member's_sign": {"agree": 7, "disagree": 0}, "on_each_pair's_order": {"agree": 20, "disagree": 0, "too_close_to_tell": 1}, "mean_difference": 9.26, "mean_absolute_difference_as_percent_of_the_mean_size": 14.1, "mean_absolute_difference_in_changes_between_members_as_percent_of_their_mean_size": 7.9}, "ωB97M-V in C-PCM against ωB97M-V": {"on_each_member's_sign": {"agree": 7, "disagree": 0}, "on_each_pair's_order": {"agree": 19, "disagree": 0, "too_close_to_tell": 2}, "mean_difference": -6.53, "mean_absolute_difference_as_percent_of_the_mean_size": 9.9, "mean_absolute_difference_in_changes_between_members_as_percent_of_their_mean_size": 12.9}}}]}